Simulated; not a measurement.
{"property": "wetting of a surface by a metal: the energies of its first pseudomorphic layers", "metal": "Ir", "substrate": "Pt(111)", "series": ["Whole layers on Pt(111), by the metal", "Whole layers of Ir, by the substrate"], "slab": "The slab was cut from the bulk crystal, and its lowest 2 atoms are held. Its cell has 8 atoms.", "method": "Plane-wave PAW DFT, with a dipole correction, a 17×17 k-mesh and 0.15 eV of Gaussian smearing, from which the energies are extrapolated to none. r²SCAN+rVV10 (cutoff 570 eV) chose the structures. PBEsol (420 eV), rev-vdW-DF2 (420 eV) and RPBE (420 eV) relaxed those again wherever they give a value, with no wider search. Each of these has its own lattice constant. In the DFT code each final energy had a search for lower electronic states with collinear spins, which doesn't try every magnetic order. There is no spin–orbit, zero-point or thermal term, and no vibrations were calculated. The free atom is in each method's lowest state, which needn't be the real atom's.", "search": "Each layer has one atom in the face's smallest cell. It was relaxed from each deep hollow of the best stack so far. Each method then relaxed the best again from a shifted start with no symmetry, while the other places may be saddles. The buried layer began as the first, with its atom and the substrate's top one swapped. The face's smallest cell allows nothing with a longer period, such as a slightly denser or looser layer, a dislocation, a ripple, or an alloy or antiferromagnetic order within a layer, any of which could lie lower. The clean face is unreconstructed too, which favours wetting where the real one reconstructs.", "definitions": "A layer's energy is the best stack's with it less the best without it, for each atom, over the unstrained bulk metal. If the first is negative, a whole layer is lower than large islands on this bare surface, so the metal wets it in equilibrium. If it's positive, this pseudomorphic layer alone doesn't wet.", "known_errors": "This method missed our own mark against measurements. In r²SCAN+rVV10 the first layer's sign gave the observed growth in 29 of 35 pairs, and wrongly said 'wets' in 1 and 'does not wet' in 5, while guessing that metals alone are wetted gets 29. Most of the latter misses are cobalt's. Real growth needn't be in equilibrium, and no nitride or carbide was among those pairs. On twelve of their own faces, metals' layers, which should be zero, were within 0.04 eV of it (about 1% of their cohesive energies). The smallest cell can hold a layer that isn't stable. Growing a stack layer by layer can miss a lower one. ", "doubts": ["Some of these results are doubtful; see the notes after them."], "layers'_energies_over_the_bulk_metal_eV": {"layer 1": {"r²SCAN+rVV10": 0.6, "PBEsol": 0.57, "rev-vdW-DF2": 0.56, "RPBE": 0.58}, "layer 2": {"r²SCAN+rVV10": -0.09, "PBEsol": -0.09, "rev-vdW-DF2": -0.08, "RPBE": -0.08}, "layer 3": {"r²SCAN+rVV10": 0.0, "PBEsol": 0.0, "rev-vdW-DF2": 0.0, "RPBE": 0.01}}, "agreement_on_the_sign": {"layer 1": "all 4 methods agree", "layer 2": "all 4 methods agree", "layer 3": "too close to tell, as a value is within 0.04 eV of zero"}, "first_layer's_change_of_the_surface_energy_J_per_m2": {"r²SCAN+rVV10": 1.43, "PBEsol": 1.36, "rev-vdW-DF2": 1.33, "RPBE": 1.34}, "first_layer's_binding_against_free_atoms_eV": {"r²SCAN+rVV10": 6.98, "PBEsol": 7.81, "rev-vdW-DF2": 7.15, "RPBE": 5.95}, "first_layer_buried_under_the_substrate's_top_layer_over_lying_on_it_eV": {"r²SCAN+rVV10": -0.41, "PBEsol": -0.41, "rev-vdW-DF2": -0.4, "RPBE": -0.4}, "free_atom's_unpaired_electrons": {"r²SCAN+rVV10": 3.0, "PBEsol": 3.0, "rev-vdW-DF2": 3.0, "RPBE": 3.0}, "bulk_metal_cohesive_energy_eV": {"r²SCAN+rVV10": 7.58, "PBEsol": 8.38, "rev-vdW-DF2": 7.71, "RPBE": 6.53}, "in_r²SCAN+rVV10": {"surface_cell_ang": [[2.776, 0.0], [1.388, 2.404]], "bulk_metal": "fcc, with a = 3.834 Å", "principal_strains_of_the_layers_percent": {"against its own fcc (111)": [2.4, 2.4]}, "clean_slab": {"work_function_eV": 5.82}, "with 1 layer": {"neighbours_beneath_from_the_first_layer_up": ["3 Pt at 2.70 Å, and straight above Pt at a depth of 6.71 Å"], "top_layer's_other_places_over_this_one_eV": {"3 Pt at 2.73 Å, and straight above Pt at a depth of 4.50 Å": 0.1}, "bader_charges_from_the_first_layer_up_e": [0.0], "Hirshfeld_moments_from_the_first_layer_up_muB": [0.53], "top_layer's_d_band_centre_within_-10_to_8_eV_of_the_Fermi_level_eV": -2.05, "work_function_eV": 5.75, "atoms_ang": ["Pt 1.388 0.801 2.000", "Pt 2.776 1.603 4.266", "Pt 0.000 0.000 6.522", "Pt 1.388 0.801 8.782", "Pt 2.775 1.602 11.050", "Pt -0.001 0.000 13.324", "Pt 1.387 0.801 15.598", "Pt 2.775 1.602 17.860", "Ir 4.163 2.404 20.035"]}, "with 2 layers": {"neighbours_beneath_from_the_first_layer_up": ["3 Pt at 2.73 Å, and straight above Pt at a depth of 6.76 Å", "3 Ir at 2.64 Å, and straight above Pt at a depth of 6.59 Å"], "top_layer's_other_places_over_this_one_eV": {"3 Ir at 2.65 Å, and straight above Pt at a depth of 4.33 Å": 0.12}, "bader_charges_from_the_first_layer_up_e": [0.13, -0.06], "Hirshfeld_moments_from_the_first_layer_up_muB": [0.0, 0.0], "top_layer's_d_band_centre_within_-10_to_8_eV_of_the_Fermi_level_eV": -2.32, "work_function_eV": 5.59, "atoms_ang": ["Pt 1.388 0.801 2.000", "Pt 2.776 1.603 4.266", "Pt 0.000 0.000 6.521", "Pt 1.388 0.801 8.780", "Pt 2.775 1.602 11.047", "Pt -0.001 0.000 13.318", "Pt 1.387 0.801 15.596", "Pt 2.775 1.602 17.876", "Ir 4.163 2.404 20.082", "Ir 5.551 3.205 22.185"]}, "with 3 layers": {"neighbours_beneath_from_the_first_layer_up": ["3 Pt at 2.75 Å, and straight above Pt at a depth of 6.80 Å", "3 Ir at 2.67 Å, and straight above Pt at a depth of 6.65 Å", "3 Ir at 2.67 Å, and straight above Pt at a depth of 6.51 Å"], "top_layer's_other_places_over_this_one_eV": {"3 Ir at 2.68 Å, and straight above Ir at a depth of 4.28 Å": 0.15}, "bader_charges_from_the_first_layer_up_e": [0.05, 0.11, -0.09], "Hirshfeld_moments_from_the_first_layer_up_muB": [0.0, 0.0, 0.0], "top_layer's_d_band_centre_within_-10_to_8_eV_of_the_Fermi_level_eV": -2.16, "work_function_eV": 5.51, "atoms_ang": ["Pt 1.388 0.801 2.000", "Pt 2.776 1.603 4.266", "Pt 0.001 0.000 6.522", "Pt 1.389 0.802 8.781", "Pt 2.777 1.603 11.048", "Pt 0.001 0.000 13.320", "Pt 1.388 0.801 15.600", "Pt 2.775 1.602 17.886", "Ir 4.162 2.403 20.121", "Ir 5.550 3.204 22.253", "Ir 6.938 4.005 24.391"]}, "with the buried layer": {"top_atoms_ang": ["Pt -0.010 -0.006 13.329", "Pt 1.377 0.795 15.595", "Ir 2.765 1.596 17.760", "Pt 4.152 2.397 19.976"]}}, "notes_on_the_results": {"doubts": ["The clean slab is magnetic in r²SCAN+rVV10, which may be an artefact, and the energies there include whatever of that magnetism the metal quenches."]}, "run_times": ["r²SCAN+rVV10 relaxation of a bulk metal in the DFT code, 2 runs (1 atoms): 10 to 12 s each on 8 vCPUs (AMD EPYC).", "r²SCAN+rVV10 relaxation of a clean slab (8 atoms): 158 s on 16 vCPUs (AMD EPYC).", "r²SCAN+rVV10 relaxation of whole layers, with the search for lower states, in the DFT code, 8 runs (9 to 11 atoms): 480 to 1,131 s each on 8 vCPUs (AMD EPYC).", "r²SCAN+rVV10 relaxation of whole layers from a shifted start, with no symmetry, in the DFT code, 4 runs (9 to 11 atoms): 92 to 272 s each on 8 vCPUs (AMD EPYC).", "PBEsol relaxation of a bulk metal in the DFT code, 2 runs (1 atoms): 7 to 8 s each on 8 vCPUs (AMD EPYC).", "PBEsol relaxation of a clean slab (8 atoms): 5 s on 16 vCPUs (AMD EPYC).", "PBEsol relaxation of whole layers, with the search for lower states, in the DFT code, 4 runs (9 to 11 atoms): 102 to 140 s each on 8 vCPUs (AMD EPYC).", "PBEsol relaxation of whole layers from a shifted start, with no symmetry, in the DFT code, 4 runs (9 to 11 atoms): 32 to 110 s each on 8 vCPUs (AMD EPYC).", "rev-vdW-DF2 relaxation of a bulk metal in the DFT code, 2 runs (1 atoms): 7 to 9 s each on 8 vCPUs (AMD EPYC).", "rev-vdW-DF2 relaxation of a clean slab (8 atoms): 6 s on 16 vCPUs (AMD EPYC).", "rev-vdW-DF2 relaxation of whole layers, with the search for lower states, in the DFT code, 4 runs (9 to 11 atoms): 91 to 118 s each on 8 vCPUs (AMD EPYC).", "rev-vdW-DF2 relaxation of whole layers from a shifted start, with no symmetry, in the DFT code, 4 runs (9 to 11 atoms): 51 to 101 s each on 8 vCPUs (AMD EPYC).", "RPBE relaxation of a bulk metal in the DFT code, 2 runs (1 atoms): 8 to 9 s each on 8 vCPUs (AMD EPYC).", "RPBE relaxation of a clean slab (8 atoms): 6 s on 16 vCPUs (AMD EPYC).", "RPBE relaxation of whole layers, with the search for lower states, in the DFT code, 4 runs (9 to 11 atoms): 90 to 155 s each on 8 vCPUs (AMD EPYC).", "RPBE relaxation of whole layers from a shifted start, with no symmetry, in the DFT code, 4 runs (9 to 11 atoms): 37 to 103 s each on 8 vCPUs (AMD EPYC).", "r²SCAN+rVV10 single point of a clean slab, with the search for lower states, in the DFT code (8 atoms): 169 s on 16 vCPUs (AMD EPYC).", "r²SCAN+rVV10 states of a free atom in the DFT code (1 atoms): 242 s on 8 vCPUs (AMD EPYC).", "PBEsol single point of a clean slab, with the search for lower states, in the DFT code (8 atoms): 36 s on 16 vCPUs (AMD EPYC).", "PBEsol states of a free atom in the DFT code (1 atoms): 30 s on 8 vCPUs (AMD EPYC).", "rev-vdW-DF2 single point of a clean slab, with the search for lower states, in the DFT code (8 atoms): 40 s on 16 vCPUs (AMD EPYC).", "rev-vdW-DF2 states of a free atom in the DFT code (1 atoms): 164 s on 8 vCPUs (AMD EPYC).", "RPBE single point of a clean slab, with the search for lower states, in the DFT code (8 atoms): 42 s on 16 vCPUs (AMD EPYC).", "RPBE states of a free atom in the DFT code (1 atoms): 49 s on 8 vCPUs (AMD EPYC)."]}